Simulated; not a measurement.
{"series": "Selective deposition: RuO₄ [ruthenium tetroxide] on a layer of OctPO₃H₂ [octylphosphonic acid] on each surface", "what_changes": "the surface", "about": "These values are gathered from the members' own records, and the series may have further members that aren't given here. A pair of members is compared in the methods that have both. The methods disagree on it if two put it in opposite orders, each by more than any stated margin, and it's otherwise too close to tell if one is within that margin. Signs are counted likewise. A percentage is null where the mean size is within the margin. Agreement between methods doesn't show that they're right.", "quantities": [{"quantity": "the whole precursor's adsorption energy on the full layer, in eV", "methods_and_checks": ["Plane-wave PAW DFT on slabs in the DFT code. Learned potentials proposed the structures, r²SCAN+rVV10 converged them, and any other method is a single point on those. Energies have no zero-point terms. Each member has the fastest of its searched reactions, by transition-state theory at 250 °C and 10 Pa, so the sort can change along the series. A product can fall back until its by-product leaves, or until a further step uses it up, which is assumed to take a second. An H atom that splits off an arriving molecule on a metal is assumed not to return. The layer is one packing in a small periodic cell, on an ideal slab, and a missing molecule repeats in every cell. A real layer has a range of gaps, and boundaries and dirt, and can spread aside to make room. A co-reactant can also change it, as by hydrolysing a silane's remaining ligands. So these numbers don't say whether a real film grows. No barrier in a layer has been checked against a measurement. Forty cases on layers were searched again, from another seed and with twice the effort. In r²SCAN+rVV10, 76 bound states moved by 0.06 eV on average (5% of the binding), and three were lower by 0.2 to 0.9 eV. 126 reactions' tops moved by 0.15 eV (13% of their mean distance from the gas's level): 12 were lower by 0.2 to 1.3 eV, and 14 higher by 0.2 to 1.0. So the fastest rate at 250 °C moved over a hundredfold on 17 of 75 faces. Both searches share their potentials and their rules for sites, and can miss the same path. These are calculated steps on ideal slabs, and no forecast of whether or where a film grows, even where the methods agree. A rule that we built on such steps called 22 of 50 published cases of selective deposition rightly (44%), where always saying “no selectivity” gets 25."], "members": [{"member": "amorphous SiO₂ with 4.1 OH per nm²", "r²SCAN+rVV10": -0.6, "rev-vdW-DF2": -0.51, "optB88-vdW": -0.66, "HSE06-D3(BJ)": -0.62}, {"member": "amorphous Si₃N₄ with 4.3 NH₂ and 4.3 NH per nm²", "r²SCAN+rVV10": -0.47, "rev-vdW-DF2": -0.28, "optB88-vdW": -0.48, "HSE06-D3(BJ)": -0.39}, {"member": "bare Cu(111)", "r²SCAN+rVV10": -0.5, "rev-vdW-DF2": -0.32, "optB88-vdW": -0.44}, {"member": "bare Ru(0001)", "r²SCAN+rVV10": -0.85, "rev-vdW-DF2": -0.75, "optB88-vdW": -0.88}, {"member": "bare TiN(100)", "r²SCAN+rVV10": -5.19, "rev-vdW-DF2": -3.82, "optB88-vdW": -4.28}, {"member": "methylated amorphous SiO₂ (a model of SiOCH), with 2.8 Si–CH₃ and 1.4 OH per nm²", "r²SCAN+rVV10": -0.51, "rev-vdW-DF2": -0.29, "optB88-vdW": -0.49, "HSE06-D3(BJ)": -0.49, "ωB97M-V": -0.49}], "agreement": {"margin": 0.1, "all methods": {"on_each_member's_sign": {"agree": 6, "disagree": 0}, "on_each_pair's_order": {"agree": 10, "disagree": 0, "too_close_to_tell": 5}}, "rev-vdW-DF2 against r²SCAN+rVV10": {"on_each_member's_sign": {"agree": 6, "disagree": 0}, "on_each_pair's_order": {"agree": 10, "disagree": 0, "too_close_to_tell": 5}, "mean_difference": 0.358, "mean_absolute_difference_as_percent_of_the_mean_size": 26.5, "mean_absolute_difference_in_changes_between_members_as_percent_of_their_mean_size": 27.4}, "optB88-vdW against r²SCAN+rVV10": {"on_each_member's_sign": {"agree": 6, "disagree": 0}, "on_each_pair's_order": {"agree": 10, "disagree": 0, "too_close_to_tell": 5}, "mean_difference": 0.148, "mean_absolute_difference_as_percent_of_the_mean_size": 13.4, "mean_absolute_difference_in_changes_between_members_as_percent_of_their_mean_size": 20.8}, "HSE06-D3(BJ) against r²SCAN+rVV10": {"on_each_member's_sign": {"agree": 3, "disagree": 0}, "on_each_pair's_order": {"agree": 1, "disagree": 0, "too_close_to_tell": 2}, "mean_difference": 0.0267, "mean_absolute_difference_as_percent_of_the_mean_size": 7.6, "mean_absolute_difference_in_changes_between_members_as_percent_of_their_mean_size": null}}}, {"quantity": "the energy of the fastest reaction's top on the full layer, from the reactants, in eV", "methods_and_checks": ["Plane-wave PAW DFT on slabs in the DFT code. Learned potentials proposed the structures, r²SCAN+rVV10 converged them, and any other method is a single point on those. Energies have no zero-point terms. Each member has the fastest of its searched reactions, by transition-state theory at 250 °C and 10 Pa, so the sort can change along the series. A product can fall back until its by-product leaves, or until a further step uses it up, which is assumed to take a second. An H atom that splits off an arriving molecule on a metal is assumed not to return. The layer is one packing in a small periodic cell, on an ideal slab, and a missing molecule repeats in every cell. A real layer has a range of gaps, and boundaries and dirt, and can spread aside to make room. A co-reactant can also change it, as by hydrolysing a silane's remaining ligands. So these numbers don't say whether a real film grows. No barrier in a layer has been checked against a measurement. Forty cases on layers were searched again, from another seed and with twice the effort. In r²SCAN+rVV10, 76 bound states moved by 0.06 eV on average (5% of the binding), and three were lower by 0.2 to 0.9 eV. 126 reactions' tops moved by 0.15 eV (13% of their mean distance from the gas's level): 12 were lower by 0.2 to 1.3 eV, and 14 higher by 0.2 to 1.0. So the fastest rate at 250 °C moved over a hundredfold on 17 of 75 faces. Both searches share their potentials and their rules for sites, and can miss the same path. These are calculated steps on ideal slabs, and no forecast of whether or where a film grows, even where the methods agree. A rule that we built on such steps called 22 of 50 published cases of selective deposition rightly (44%), where always saying “no selectivity” gets 25."], "members": [{"member": "amorphous SiO₂ with 4.1 OH per nm²", "note": "The layer leaves no site for addition of the face's O–H to its oxo ligand. The products of an attack at the inhibitor's own O–H didn't keep their bonds as DFT relaxed them."}, {"member": "amorphous Si₃N₄ with 4.3 NH₂ and 4.3 NH per nm²", "note": "[C₈H₁₇O₃P]H* + RuO₄ → [C₈H₁₇O₃P]ORuO₂(OH)*, where the inhibitor's group is in square brackets.", "r²SCAN+rVV10": 0.56, "rev-vdW-DF2": 0.68, "optB88-vdW": 0.56, "HSE06-D3(BJ)": 0.5}, {"member": "bare Cu(111)", "note": "[C₈H₁₇O₃P]H* + RuO₄ → [C₈H₁₇O₃P]ORuO₂(OH)*, where the inhibitor's group is in square brackets.", "r²SCAN+rVV10": 0.63, "rev-vdW-DF2": 0.73, "optB88-vdW": 0.65}, {"member": "bare Ru(0001)", "note": "[C₈H₁₇O₃P]H* + RuO₄ → [C₈H₁₇O₃P]ORuO₂(OH)*, where the inhibitor's group is in square brackets. Somewhere on its path other bonds changed too, or an inhibitor was pushed up.", "r²SCAN+rVV10": 0.52, "rev-vdW-DF2": 0.71, "optB88-vdW": 0.58}, {"member": "bare TiN(100)", "note": "[C₈H₁₇O₃P]H* + RuO₄ → [C₈H₁₇O₃P]RuO₃(OH)*, where the inhibitor's group is in square brackets. The single point of the reaction's top lies 0.06 eV below the run that made its structure, so the two are probably in different electronic states.", "r²SCAN+rVV10": -4.04, "rev-vdW-DF2": -2.75, "optB88-vdW": -3.25}, {"member": "methylated amorphous SiO₂ (a model of SiOCH), with 2.8 Si–CH₃ and 1.4 OH per nm²", "note": "[C₈H₁₇O₃P]H* + RuO₄ → [C₈H₁₇O₃P]ORuO₂(OH)*, where the inhibitor's group is in square brackets.", "r²SCAN+rVV10": 0.59, "rev-vdW-DF2": 0.57, "optB88-vdW": 0.53, "HSE06-D3(BJ)": 0.53, "ωB97M-V": 0.69}], "agreement": {"margin": 0.1, "all methods": {"on_each_member's_sign": {"agree": 5, "disagree": 0}, "on_each_pair's_order": {"agree": 4, "disagree": 0, "too_close_to_tell": 6}}, "rev-vdW-DF2 against r²SCAN+rVV10": {"on_each_member's_sign": {"agree": 5, "disagree": 0}, "on_each_pair's_order": {"agree": 4, "disagree": 0, "too_close_to_tell": 6}, "mean_difference": 0.336, "mean_absolute_difference_as_percent_of_the_mean_size": 27.1, "mean_absolute_difference_in_changes_between_members_as_percent_of_their_mean_size": 28.8}, "optB88-vdW against r²SCAN+rVV10": {"on_each_member's_sign": {"agree": 5, "disagree": 0}, "on_each_pair's_order": {"agree": 4, "disagree": 0, "too_close_to_tell": 6}, "mean_difference": 0.162, "mean_absolute_difference_as_percent_of_the_mean_size": 14.7, "mean_absolute_difference_in_changes_between_members_as_percent_of_their_mean_size": 18.7}, "HSE06-D3(BJ) against r²SCAN+rVV10": {"on_each_member's_sign": {"agree": 2, "disagree": 0}, "on_each_pair's_order": {"agree": 0, "disagree": 0, "too_close_to_tell": 1}, "mean_difference": -0.06, "mean_absolute_difference_as_percent_of_the_mean_size": 10.4, "mean_absolute_difference_in_changes_between_members_as_percent_of_their_mean_size": null}}}, {"quantity": "the whole precursor's adsorption energy on the layer with one molecule missing, in eV", "methods_and_checks": ["Plane-wave PAW DFT on slabs in the DFT code. Learned potentials proposed the structures, r²SCAN+rVV10 converged them, and any other method is a single point on those. Energies have no zero-point terms. Each member has the fastest of its searched reactions, by transition-state theory at 250 °C and 10 Pa, so the sort can change along the series. A product can fall back until its by-product leaves, or until a further step uses it up, which is assumed to take a second. An H atom that splits off an arriving molecule on a metal is assumed not to return. The layer is one packing in a small periodic cell, on an ideal slab, and a missing molecule repeats in every cell. A real layer has a range of gaps, and boundaries and dirt, and can spread aside to make room. A co-reactant can also change it, as by hydrolysing a silane's remaining ligands. So these numbers don't say whether a real film grows. No barrier in a layer has been checked against a measurement. Forty cases on layers were searched again, from another seed and with twice the effort. In r²SCAN+rVV10, 76 bound states moved by 0.06 eV on average (5% of the binding), and three were lower by 0.2 to 0.9 eV. 126 reactions' tops moved by 0.15 eV (13% of their mean distance from the gas's level): 12 were lower by 0.2 to 1.3 eV, and 14 higher by 0.2 to 1.0. So the fastest rate at 250 °C moved over a hundredfold on 17 of 75 faces. Both searches share their potentials and their rules for sites, and can miss the same path. These are calculated steps on ideal slabs, and no forecast of whether or where a film grows, even where the methods agree. A rule that we built on such steps called 22 of 50 published cases of selective deposition rightly (44%), where always saying “no selectivity” gets 25."], "members": [{"member": "amorphous SiO₂ with 4.1 OH per nm²", "r²SCAN+rVV10": -0.61, "rev-vdW-DF2": -0.48, "optB88-vdW": -0.59, "HSE06-D3(BJ)": -0.58}, {"member": "amorphous Si₃N₄ with 4.3 NH₂ and 4.3 NH per nm²", "r²SCAN+rVV10": -0.54, "rev-vdW-DF2": -0.41, "optB88-vdW": -0.62, "HSE06-D3(BJ)": -0.51}, {"member": "bare Cu(111)", "note": "It binds more strongly beyond a barrier to its entry.", "r²SCAN+rVV10": -0.61, "rev-vdW-DF2": -0.45, "optB88-vdW": -0.57}, {"member": "bare Ru(0001)", "note": "It's held by a transfer of charge, with no bond, and so this depends on its coverage.", "r²SCAN+rVV10": -1.3, "rev-vdW-DF2": -1.13, "optB88-vdW": -1.36}, {"member": "bare TiN(100)", "r²SCAN+rVV10": -5.22, "rev-vdW-DF2": -4.02, "optB88-vdW": -4.45}], "agreement": {"margin": 0.1, "all methods": {"on_each_member's_sign": {"agree": 5, "disagree": 0}, "on_each_pair's_order": {"agree": 7, "disagree": 0, "too_close_to_tell": 3}}, "rev-vdW-DF2 against r²SCAN+rVV10": {"on_each_member's_sign": {"agree": 5, "disagree": 0}, "on_each_pair's_order": {"agree": 7, "disagree": 0, "too_close_to_tell": 3}, "mean_difference": 0.358, "mean_absolute_difference_as_percent_of_the_mean_size": 21.6, "mean_absolute_difference_in_changes_between_members_as_percent_of_their_mean_size": 21.7}, "optB88-vdW against r²SCAN+rVV10": {"on_each_member's_sign": {"agree": 5, "disagree": 0}, "on_each_pair's_order": {"agree": 7, "disagree": 0, "too_close_to_tell": 3}, "mean_difference": 0.138, "mean_absolute_difference_as_percent_of_the_mean_size": 11.7, "mean_absolute_difference_in_changes_between_members_as_percent_of_their_mean_size": 17.9}, "HSE06-D3(BJ) against r²SCAN+rVV10": {"on_each_member's_sign": {"agree": 2, "disagree": 0}, "on_each_pair's_order": {"agree": 0, "disagree": 0, "too_close_to_tell": 1}, "mean_difference": 0.03, "mean_absolute_difference_as_percent_of_the_mean_size": 5.2, "mean_absolute_difference_in_changes_between_members_as_percent_of_their_mean_size": null}}}, {"quantity": "the energy of the fastest reaction's top on the layer with one molecule missing, from the reactants, in eV", "methods_and_checks": ["Plane-wave PAW DFT on slabs in the DFT code. Learned potentials proposed the structures, r²SCAN+rVV10 converged them, and any other method is a single point on those. Energies have no zero-point terms. Each member has the fastest of its searched reactions, by transition-state theory at 250 °C and 10 Pa, so the sort can change along the series. A product can fall back until its by-product leaves, or until a further step uses it up, which is assumed to take a second. An H atom that splits off an arriving molecule on a metal is assumed not to return. The layer is one packing in a small periodic cell, on an ideal slab, and a missing molecule repeats in every cell. A real layer has a range of gaps, and boundaries and dirt, and can spread aside to make room. A co-reactant can also change it, as by hydrolysing a silane's remaining ligands. So these numbers don't say whether a real film grows. No barrier in a layer has been checked against a measurement. Forty cases on layers were searched again, from another seed and with twice the effort. In r²SCAN+rVV10, 76 bound states moved by 0.06 eV on average (5% of the binding), and three were lower by 0.2 to 0.9 eV. 126 reactions' tops moved by 0.15 eV (13% of their mean distance from the gas's level): 12 were lower by 0.2 to 1.3 eV, and 14 higher by 0.2 to 1.0. So the fastest rate at 250 °C moved over a hundredfold on 17 of 75 faces. Both searches share their potentials and their rules for sites, and can miss the same path. These are calculated steps on ideal slabs, and no forecast of whether or where a film grows, even where the methods agree. A rule that we built on such steps called 22 of 50 published cases of selective deposition rightly (44%), where always saying “no selectivity” gets 25."], "members": [{"member": "amorphous SiO₂ with 4.1 OH per nm²", "note": "[C₈H₁₇O₃P]H* + RuO₄ → [C₈H₁₇O₃P]ORuO₂(OH)*, where the inhibitor's group is in square brackets.", "r²SCAN+rVV10": 0.73, "rev-vdW-DF2": 0.78, "optB88-vdW": 0.68, "HSE06-D3(BJ)": 0.71}, {"member": "amorphous Si₃N₄ with 4.3 NH₂ and 4.3 NH per nm²", "note": "[C₈H₁₇O₃P]H* + RuO₄ → [C₈H₁₇O₃P]ORuO₂(OH)*, where the inhibitor's group is in square brackets.", "r²SCAN+rVV10": 0.63, "rev-vdW-DF2": 0.77, "optB88-vdW": 0.59, "HSE06-D3(BJ)": 0.63}, {"member": "bare Cu(111)", "note": "RuO₄ → RuO₄*, between the inhibitors. Its top is a constrained structure, and no saddle. Somewhere on its path inhibitors have moved across the face, with no barrier calculated for that.", "r²SCAN+rVV10": -0.3, "rev-vdW-DF2": 0.05, "optB88-vdW": -0.15}, {"member": "bare Ru(0001)", "note": "RuO₄ → RuO₃* + O*, where the product has changes beyond this equation (1 O–H bond formed with the surface's H). Its top is a constrained structure, and no saddle. Somewhere on its path other bonds changed too, or an inhibitor was pushed up.", "r²SCAN+rVV10": -1.07, "rev-vdW-DF2": -0.85, "optB88-vdW": -1.04}, {"member": "bare TiN(100)", "note": "No further reaction was searched, since in the learned potential the precursor reacts freely with the face itself. The products of scission of its Ru–O bond didn't keep their bonds as DFT relaxed them."}], "agreement": {"margin": 0.1, "all methods": {"on_each_member's_sign": {"agree": 3, "disagree": 0, "too_close_to_tell": 1}, "on_each_pair's_order": {"agree": 5, "disagree": 0, "too_close_to_tell": 1}}, "rev-vdW-DF2 against r²SCAN+rVV10": {"on_each_member's_sign": {"agree": 3, "disagree": 0, "too_close_to_tell": 1}, "on_each_pair's_order": {"agree": 5, "disagree": 0, "too_close_to_tell": 1}, "mean_difference": 0.19, "mean_absolute_difference_as_percent_of_the_mean_size": 27.8, "mean_absolute_difference_in_changes_between_members_as_percent_of_their_mean_size": 15.5}, "optB88-vdW against r²SCAN+rVV10": {"on_each_member's_sign": {"agree": 4, "disagree": 0}, "on_each_pair's_order": {"agree": 5, "disagree": 0, "too_close_to_tell": 1}, "mean_difference": 0.0225, "mean_absolute_difference_as_percent_of_the_mean_size": 9.9, "mean_absolute_difference_in_changes_between_members_as_percent_of_their_mean_size": 10.6}, "HSE06-D3(BJ) against r²SCAN+rVV10": {"on_each_member's_sign": {"agree": 2, "disagree": 0}, "on_each_pair's_order": {"agree": 0, "disagree": 0, "too_close_to_tell": 1}, "mean_difference": -0.01, "mean_absolute_difference_as_percent_of_the_mean_size": 1.5, "mean_absolute_difference_in_changes_between_members_as_percent_of_their_mean_size": null}}}]}